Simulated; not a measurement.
{"property": "nucleation of a metal on a surface: a small cluster, flat against heaped", "metal": "Sn", "atoms": 2, "substrate": "bare C54-TiSi₂(001)", "series": ["Sn clusters on bare C54-TiSi₂(001), by the number of atoms", "Clusters of 2 atoms on bare C54-TiSi₂(001), by the metal", "Clusters of 2 Sn atoms, by the substrate"], "slab": "The slab was cut from the bulk crystal, with 4 atomic layers. The lowest 2 are held at the bulk's places. Its cell has 96 atoms. This four-layer slab takes a slight (2×1) distortion, which is calculated and not a measured one. This clean face is only metastable. ", "method": "Plane-wave PAW DFT, with a dipole correction, a 3×3 k-mesh and 0.15 eV of Gaussian smearing, from which the energies are extrapolated to none. r²SCAN+rVV10 (cutoff 450 eV) chose the structures. RPBE (420 eV) and PBEsol (420 eV) relaxed those again wherever they give a value, with no wider search. All are on r²SCAN+rVV10's lattice. In the DFT code each final energy had a search for lower electronic states with collinear spins, which doesn't try every magnetic order. There is no spin–orbit, zero-point or thermal term, and no vibrations were calculated. The free atom is in each method's lowest state, which needn't be the real atom's.", "search": "The learned potentials PET-MAD-S v1.6.0 and PET-OMat-S v1.0.0 (with D3) and a third one relaxed 350 random, grown and altered starts, and any that split or came within 4.3 Å of its periodic image was dropped. r²SCAN+rVV10 at 450 eV on a 2×2 k-mesh shifted off Γ began to relax 12 of their low structures, and went on with 5, of which 1 had the full settings. A potential also chose some of the relaxations' steps, but every structure here ends on DFT's own forces (at most 0.06 eV/Å, or 0.08 in the other relaxed methods).", "definitions": "A cluster is heaped if an atom sits on top of others, or stands over 1.2 Å above one and clearly further from the slab, so an upright one counts. Any other is called flat, and can be tilted, puckered or even three-dimensional. Either may be a saddle. One under which a bond of the slab has parted counts apart, as reacted. Reactions, alloying and defects weren't searched for. But for their difference, the energies are of the lower of flat and heaped, and a positive binding is a gain.", "known_errors": "This method missed our own marks against measurements. In r²SCAN+rVV10, dimers' binding on metals had a median error of 47% (0.09 eV; always guessing the measured median gives 34%), too strong in 6 of 14, with the right sign in 10 of 11 changes over 0.1 eV. Lone atoms' binding, nearly all on metals, had a median error of 26% (0.53 eV; always guessing the measured median gives 15%), too strong in 21 of 26, with the right sign in 48 of 62 changes over 0.1 eV. Whether the flat cluster of six is the lower gave the observed wetting in 50 of 59 pairs, and wrongly said 'wets' in 9 and 'does not wet' in 0, while guessing that metals alone are wetted gets 50. No nitride, silica or passivated face was among these. A search of twice the effort from another seed, on 25 random pairs of this sort, ended over 0.1 eV lower for 8 of 129 structures and as much higher for 1 (by at most 1.2 eV, or 11% of that one's binding against free atoms). It found 6 forms that the first hadn't, and missed 3. With a denser mesh (and a metal one layer thicker) or a wider sheet, the binding per atom of 12 clusters of four against free atoms moved by at most 0.09 eV (2%). Heaped less flat moved by at most 0.11 eV (10% of its mean size), but for one case whose new search missed the lowest heap, by 2.0 eV.", "doubts": ["Some of these results are doubtful; see the notes after them."], "energies_eV": {"binding per atom, against lone adatoms": {"r²SCAN+rVV10": -0.08, "RPBE": -0.04, "PBEsol": -0.02}, "binding of the last atom, against a lone adatom": {"r²SCAN+rVV10": -0.15, "RPBE": -0.08, "PBEsol": -0.04}, "binding per atom, against free atoms": {"r²SCAN+rVV10": 4.03, "RPBE": 3.29, "PBEsol": 4.18}}, "agreement_on_the_sign": {"binding per atom, against lone adatoms": "too close to tell, as a value is within 0.04 eV of zero"}, "forms_not_found": {"heaped": "Of the heaped structures that r²SCAN+rVV10 followed, 1 reacted with the surface and 1 became flat."}, "structures_in_r²SCAN+rVV10": {"surface_cell_ang": [[12.55, 0.0], [-1.76, 12.49]], "flat": {"shape": "a line", "raised_atoms": 0, "distances_between_neighbours_ang": [3.0], "each_atom's_nearest_in_the_slab_ang": ["Si 2.59, Si 2.70", "Si 2.58, Si 2.69"], "heights_over_the_clean_slab's_highest_atom_but_H_ang": [2.15, 2.12], "largest_move_of_a_slab_atom_but_H_ang": 0.34, "bader_charge_e": -0.09, "atoms'_Hirshfeld_moments_muB": [0.0, 0.0], "moment_of_the_cell_muB": 0.0, "work_function_eV": 4.03, "binding_within_the_cluster_lifted_off_and_frozen_eV": 2.37, "binding_of_that_frozen_cluster_to_the_slab_eV": 5.7, "distance_to_its_periodic_image_ang": 9.8, "atoms_from_its_middle_ang": ["Sn 1.42 0.50 0.02", "Sn -1.42 -0.50 -0.02"], "nearest_slab_atoms_ang": ["Si -2.16 -1.69 -2.19", "Si 2.71 -0.12 -2.14", "Si -0.29 0.87 -2.04", "Ti 1.72 2.61 -2.20", "Ti -2.99 1.03 -2.19", "Ti 0.65 -2.04 -2.16"]}}, "lone_adatom": {"binding_against_the_free_atom_eV": {"r²SCAN+rVV10": 4.11, "RPBE": 3.32, "PBEsol": 4.2}, "in_r²SCAN+rVV10": {"each_atom's_nearest_in_the_slab_ang": ["Si 2.59, Si 2.59"], "heights_over_the_clean_slab's_highest_atom_but_H_ang": [2.07], "largest_move_of_a_slab_atom_but_H_ang": 0.22, "bader_charge_e": -0.18, "atoms'_Hirshfeld_moments_muB": [0.0], "moment_of_the_cell_muB": 0.0, "work_function_eV": 4.07}}, "free_atom's_unpaired_electrons": {"r²SCAN+rVV10": 2.0, "RPBE": 2.0, "PBEsol": 2.0}, "clean_slab_in_r²SCAN+rVV10": {"work_function_eV": 3.84}, "notes_on_the_results": {"doubts": ["The program questioned the state or energy of the free atom in PBEsol (fractionally_occupied_shell)."]}, "run_times": ["relaxations with a learned potential, and not DFT, 4 runs (97 to 98 atoms): 1 to 16 s each on one shared H100.", "search for a cluster's structures on the learned potential PET-MAD-S v1.6.0, 2 runs (97 to 98 atoms): 247 to 425 s each on 8 vCPUs (AMD EPYC, Intel Xeon).", "search for a cluster's structures on the learned potential PET-OMat-S v1.0.0, 2 runs (97 to 98 atoms): 70 to 289 s each on 8 vCPUs (AMD EPYC, Intel Xeon).", "r²SCAN+rVV10 points of a first look at a cluster, in the DFT code, 5 runs (97 to 98 atoms): 10 to 11 s each on one H100.", "r²SCAN+rVV10 points of a first look at a cluster (first steps chosen on PET-OMat-S v1.0.0, corrected to them), in the DFT code, 14 runs (97 to 98 atoms): 17 to 28 s each on one H100.", "r²SCAN+rVV10 points of a first look at a cluster (first steps chosen on PET-MAD-S v1.6.0, corrected to them), in the DFT code, 3 runs (97 to 98 atoms): 19 to 23 s each on one H100.", "r²SCAN+rVV10 points that relax a cluster (first steps chosen on PET-MAD-S v1.6.0, corrected to them), in the DFT code, 2 runs (98 atoms): 18 to 24 s each on one H100.", "r²SCAN+rVV10 points that relax a cluster (first steps chosen on PET-OMat-S v1.0.0, corrected to them), in the DFT code, 2 runs (98 atoms): 34 to 52 s each on one H100.", "r²SCAN+rVV10 points that relax a cluster, with the search for lower states (first steps chosen on PET-OMat-S v1.0.0, corrected to them), in the DFT code, 3 runs (97 to 98 atoms): 47 to 51 s each on one H100.", "RPBE points that relax a cluster, with the search for lower states (first steps chosen on PET-OMat-S v1.0.0, corrected to them), in the DFT code, 2 runs (97 to 98 atoms): 29 to 40 s each on one H100.", "PBEsol points that relax a cluster, with the search for lower states (first steps chosen on PET-OMat-S v1.0.0, corrected to them), in the DFT code, 2 runs (97 to 98 atoms): 28 s each on one H100.", "r²SCAN+rVV10 single points of a cluster lifted off its slab, with the search for lower states, in the DFT code (2 atoms): 15 s on one H100.", "r²SCAN+rVV10 relaxation of a clean slab (96 atoms): 940 s on 16 vCPUs (AMD EPYC).", "test of whether clusters break a slab's bonds, on the learned potential PET-MAD-S v1.6.0 (100 atoms): 127 s on 4 vCPUs (Intel Xeon).", "test of whether clusters break a slab's bonds, on the learned potential PET-OMat-S v1.0.0 (100 atoms): 68 s on 4 vCPUs (Intel Xeon).", "drawing of a cluster's random starts, 14 runs (97 to 102 atoms): 2 to 4 s each on 4 vCPUs (AMD EPYC, Intel Xeon).", "RPBE relaxation of a clean slab, 2 runs (96 atoms): 62 to 275 s each on 16 vCPUs (AMD EPYC).", "PBEsol relaxation of a clean slab, 2 runs (96 atoms): 104 to 673 s each on 16 vCPUs (Intel Xeon).", "r²SCAN+rVV10 single point of a clean slab, with the search for lower states, in the DFT code (96 atoms): 732 s on 16 vCPUs (AMD EPYC).", "r²SCAN+rVV10 states of a free atom in the DFT code (1 atoms): 148 s on 8 vCPUs (AMD EPYC).", "RPBE single point of a clean slab, with the search for lower states, in the DFT code (96 atoms): 512 s on 16 vCPUs (AMD EPYC).", "RPBE states of a free atom in the DFT code (1 atoms): 39 s on 8 vCPUs (AMD EPYC).", "PBEsol single point of a clean slab, with the search for lower states, in the DFT code (96 atoms): 414 s on 16 vCPUs (Intel Xeon).", "PBEsol states of a free atom in the DFT code (1 atoms): 70 s on 8 vCPUs (AMD EPYC)."]}